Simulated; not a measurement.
{"formula": "AuZr2S4", "space_group": "Fd-3m", "property": "orbital make-up of the electronic states", "method": {"name": "r²SCAN, with Löwdin's projections of the states", "program": "our DFT code", "known_error": "In our tests on 61 crystals, our DFT code and VASP agreed within 0.05 eV on a centre and 1 point on a share nine times in ten, but another choice of orbitals often changes a share by 10 to 60% of itself, and typically moves a centre by 0.1 eV, or by 0.3 for an early metal's d and 0.7 for a metal's p."}, "notes": ["Our DFT code projects the states on free atoms' orbitals, made orthogonal by Löwdin's method, and our own script averages over energy, so counts and shares are approximate.", "A shell's centre is the mean energy of the middle 80% of its filled states, over all its element's atoms, and its marks are the means around their 10% and 90% points. Its count includes its share of the bonds, so a formally empty shell has one too.", "Energies are from the Fermi level, and states are counted down to −12 eV, or −17 for Zr 4d and S 3p. A shell may have gaps between its marks, so its centre is a mean and needn't be a level. Weight in a distant band can pull a mark far out, and the centre too.", "Densities of states are of both spins, and are converged to about 5%, except beside narrow peaks and in dips. Those at the Fermi level are averaged over about 0.1 eV, so beside a steep edge they take in its tail.", "The rest of the states lies in shells that aren't named, such as most elements' outer s, or in no orbital, as between the atoms. Most metals' empty p shells aren't projected on, so their neighbours' counts and shares take in part of that weight.", "These states are calculated without spin–orbit coupling, which would split Au 5d."], "values": {"filled_shells": {"Au 5d": {"electrons_per_atom": 9.6, "centre_eV": -4.33, "lower_mark_eV": -6.1, "upper_mark_eV": -2.2}, "Zr 4d": {"electrons_per_atom": 2.7, "centre_eV": null, "lower_mark_eV": null, "upper_mark_eV": -0.7}, "S 3p": {"electrons_per_atom": 4.7, "centre_eV": -4.52, "lower_mark_eV": -6.4, "upper_mark_eV": -2.3}}, "states_at_the_fermi_level_per_eV_per_atom": 0.47, "mean_states_per_eV_per_atom_in_ranges_from_the_fermi_level": {"−1.5 to 0 eV": 0.12, "−0.3 to 0 eV": 0.32, "0 to 0.3 eV": 0.55, "0 to 1.5 eV": 0.6}, "shares_at_the_fermi_level_percent": {"Zr 4d": 78, "S 3p": 12, "Au 5d": 1, "the rest": 9}, "states_at_the_fermi_level_per_eV_per_atom_of_its_element": {"Au 5d": 0.049, "Zr 4d": 1.29, "S 3p": 0.097}}, "structure": {"origin_choice": 2, "cell": {"a": 10.67}, "sites": [["Au", "8a", 0.125, 0.125, 0.125], ["Zr", "16d", 0.5, 0.5, 0.5], ["S", "32e", 0.2576, 0.2576, 0.2576]], "relaxed_in": "r²SCAN", "starting_structure": "a guess, made by putting other elements into another crystal's structure, and relaxing or resizing it with learned potentials"}, "ground_state": {"method": "r²SCAN", "program": "our DFT code", "energy_above_hull_meV_per_atom": 136, "magnetic_order": "none"}, "notes_on_the_results": {"notes": ["Part of Zr 4d lies far down, among the s bands, which pull its lower mark down to −10.8 eV, and can pull its centre too, which comes out at −4.32 eV, so neither is given as a value.", "Within 1.5 eV of the Fermi level the density of states, per eV and atom and averaged over about 0.1 eV, is highest (0.78) at +1.40 eV. Within 1.5 eV of the Fermi level it is lowest (0.005) at −1.05 eV."]}, "run_times": {"this_property": ["Our DFT code, r²SCAN single point with density of states (14 atoms, 6×6×6 k-mesh, 11×11×11 k-mesh for the density of states): 12 s on 16 vCPUs (Intel Xeon)."]}}